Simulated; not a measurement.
{"series": "Adsorption of the hydrogen halides on Ge(111), with one Cl on each top Ge atom", "what_changes": "the halogen", "about": "These values are gathered from the members' own records, and the series may have further members that aren't given here. A pair of members is compared in the methods that have both. The methods disagree on it if two put it in opposite orders, each by more than any stated margin, and it's otherwise too close to tell if one is within that margin. Signs are counted likewise. A percentage is null where the mean size is within the margin. Agreement between methods doesn't show that they're right.", "quantities": [{"quantity": "adsorption energy, in eV", "methods_and_checks": ["Plane-wave PAW DFT, with one adsorbate in a periodic slab's cell. A learned potential proposed the poses, r²SCAN+rVV10 relaxed the best, and the other functionals took its lowest structure, which they relaxed again on metals and left as it was elsewhere, so another form may be lower in them. Each value is for the lowest structure found in which the adsorbate stays whole, counted from the clean slab and the free adsorbate, and is negative for binding. A member that reacted in every start, or in effect in its lowest structure, is missing. Reactions weren't searched for and no barrier was calculated, so a member with no remark on a lower product may be only metastable too. Members can also differ in their cell, as each one's coverage shows, and unlike surfaces in their slab's thickness and in how fully they're ended."], "members": [{"member": "HF", "note": "0.8 per nm²; no bond to the surface; its class is unchecked against measurements", "r²SCAN+rVV10": -0.17, "rev-vdW-DF2": -0.13, "RPBE-D3": -0.14, "HSE06-D3": -0.13, "ωB97M-V": -0.13}, {"member": "HCl", "note": "0.8 per nm²; no bond to the surface; its class is unchecked against measurements", "r²SCAN+rVV10": -0.16, "rev-vdW-DF2": -0.14, "RPBE-D3": -0.16, "HSE06-D3": -0.16, "ωB97M-V": -0.15}, {"member": "HBr", "note": "0.8 per nm²; no bond to the surface; its class is unchecked against measurements", "r²SCAN+rVV10": -0.16, "rev-vdW-DF2": -0.14, "RPBE-D3": -0.16, "HSE06-D3": -0.18, "ωB97M-V": -0.16}], "agreement": {"margin": 0.05, "all methods": {"on_each_member's_sign": {"agree": 3, "disagree": 0}, "on_each_pair's_order": {"agree": 0, "disagree": 0, "too_close_to_tell": 3}}, "rev-vdW-DF2 against r²SCAN+rVV10": {"on_each_member's_sign": {"agree": 3, "disagree": 0}, "on_each_pair's_order": {"agree": 0, "disagree": 0, "too_close_to_tell": 3}, "mean_difference": 0.0267, "mean_absolute_difference_as_percent_of_the_mean_size": 16.3, "mean_absolute_difference_in_changes_between_members_as_percent_of_their_mean_size": null}, "RPBE-D3 against r²SCAN+rVV10": {"on_each_member's_sign": {"agree": 3, "disagree": 0}, "on_each_pair's_order": {"agree": 0, "disagree": 0, "too_close_to_tell": 3}, "mean_difference": 0.01, "mean_absolute_difference_as_percent_of_the_mean_size": 6.1, "mean_absolute_difference_in_changes_between_members_as_percent_of_their_mean_size": null}, "HSE06-D3 against r²SCAN+rVV10": {"on_each_member's_sign": {"agree": 3, "disagree": 0}, "on_each_pair's_order": {"agree": 0, "disagree": 0, "too_close_to_tell": 3}, "mean_difference": 0.00667, "mean_absolute_difference_as_percent_of_the_mean_size": 12.2, "mean_absolute_difference_in_changes_between_members_as_percent_of_their_mean_size": null}, "ωB97M-V against r²SCAN+rVV10": {"on_each_member's_sign": {"agree": 3, "disagree": 0}, "on_each_pair's_order": {"agree": 0, "disagree": 0, "too_close_to_tell": 3}, "mean_difference": 0.0167, "mean_absolute_difference_as_percent_of_the_mean_size": 10.2, "mean_absolute_difference_in_changes_between_members_as_percent_of_their_mean_size": null}}}]}